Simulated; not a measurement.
{"formula": "K3RhO4", "space_group": "P-1", "property": "effective masses", "method": {"name": "r²SCAN without spin–orbit coupling or phonons, as the bare bands' conductivity masses, averaged over each edge's carriers at 300 K", "program": "The DFT code and BoltzTraP2 26.3.1"}, "notes": ["A carrier's mass is the harmonic mean over directions.", "The distance to the next band is the least at one k-point, among the states within 0.1 eV of the edge.", "Coordinates of k are in the reciprocal axes of the conventional cell."], "caution": "Some of these results are doubtful; see the notes after them.", "values": {"electron_mass_mₑ": 6.1, "electron_masses_by_direction_mₑ": {"at 16° from [10−1]": 3.5, "at 13° from [1−11]": 5.8, "at 20° from [110]": 28}, "electron_density_of_states_mass_mₑ": 7.8, "effective_density_of_conduction_states_at_300_K_per_cm3": 5.5e+20, "conduction_bottom_at": "zone-boundary point k = (0, 0.5, −0.5)", "distance_to_the_next_conduction_band_eV": 0.09, "hole_mass_mₑ": 6.8, "hole_masses_by_direction_mₑ": {"at 24° from [111]": 3.5, "at 22° from b": 8.3, "at 18° from [11−1]": 27}, "hole_density_of_states_mass_mₑ": 8.0, "effective_density_of_valence_states_at_300_K_per_cm3": 5.7e+20, "valence_top_at": "zone-boundary point k = (0.5, −0.5, 0.5)", "distance_to_the_next_valence_band_eV": 0.03}, "structure": {"cell": {"a": 6.238, "b": 6.33, "c": 7.432, "alpha": 102.96, "beta": 94.83, "gamma": 105.77}, "sites": [["K", "2i", 0.1608, 0.2864, 0.4601], ["K", "2i", 0.1635, 0.2762, 0.9758], ["K", "2i", 0.3336, 0.7249, 0.8415], ["Rh", "2i", 0.3472, 0.8162, 0.3251], ["O", "2i", 0.0605, 0.5765, 0.263], ["O", "2i", 0.2678, 0.976, 0.1648], ["O", "2i", 0.3284, 0.9192, 0.5732], ["O", "2i", 0.4999, 0.385, 0.7603]], "relaxed_in": "r²SCAN", "starting_structure": "a guess, made by putting other elements into another crystal's structure, and relaxing or resizing it with learned potentials"}, "ground_state": {"method": "r²SCAN", "program": "dft", "energy_above_hull_meV_per_atom": 0, "magnetic_order": "none"}, "notes_on_the_results": {"notes": ["The gap of these bands, 0.96 eV, is well under HSE06's with spin–orbit coupling, 2.32, but HSE06 can overstate the gaps of such compounds, so either may be the nearer.", "The remaining notes are on the crystal's structure and ground state.", "In our tests on compounds of Rh, Ir, Pd, Pt or Au with oxygen or a halogen, so narrow a gap in r²SCAN was typically 45 to 65% narrower than HSE06's, which may itself be too wide."], "on_the_method": {"known_error": "We have no test on bands as narrow as its electrons' and holes', whose masses depend strongly on the functional, and whose real carriers often hop as small polarons."}}, "run_times": {"this_property": ["r²SCAN single point with band energies, 5 runs (16 atoms, 96 k-points): from 9 s (bands at 14 k-points) to 34 s (bands at 320 k-points) on 16 vCPUs (Intel Xeon), summing to 1.9 min.", "BoltzTraP2, band interpolation and Boltzmann transport (16 atoms, 8 bands, 391 irreducible k-points): 7 s on 4 vCPUs (AMD EPYC).", "Together these used 32 vCPU-minutes."]}}